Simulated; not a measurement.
{"material": "amorphous Al₃₂Mg₂₉Si₂₃Sc₁₆ oxide", "family": "silicate, aluminate and oxynitride glasses", "design": {"Al": 32, "Mg": 29, "Sr": 0, "La": 0, "Y": 0, "Sc": 16, "Ta": 0, "Ti": 0, "nitrogen": 0}, "nominal_atomic_percent": {"Al": 12.96, "Mg": 11.74, "Si": 9.31, "Sc": 6.48, "O": 59.51}, "method": "One small cell of this glass, which a learned potential quenched from the melt. r²SCAN in the DFT code relaxed the atoms without spin, in a cell whose volume the potential had set, and HSE06 was run on the result. A gap lies between a cell's highest filled and lowest empty levels at Γ, so tail and defect states count. The formation energy is from the elements' crystals and O₂ and N₂ molecules, with no correction. The quench is many orders of magnitude faster than any real melt's, and the glass has no hydrogen or pores, so a deposited film may be denser or lighter. This composition may crystallise or unmix when it is really melted.", "check_against_measurements": "None of these values has been checked against measurements.", "atoms_in_the_cell": {"Al": 11, "Mg": 10, "O": 50, "Sc": 5, "Si": 8}, "shows_crystalline_order": false, "formation_energy_ev_per_atom": -3.106, "r2scan_gap_ev": 4.46, "hse06_gap_ev": 5.562, "relaxation": {"converged": true, "steps": 7, "energy_change_ev": -0.114, "largest_force_left_ev_per_angstrom": 0.039}, "structure_from_the_learned_potential": {"cubic_cell_side_angstrom": 10.079, "positions_angstrom": {"Al": [[6.479, 9.263, 6.381], [3.911, 8.621, 5.088], [6.802, 1.9, 2.768], [2.472, 6.375, 1.013], [8.804, 6.16, 0.525], [5.098, 6.461, 3.141], [0.991, 2.21, 3.172], [0.654, 4.981, 3.161], [5.604, 3.722, 4.306], [0.724, 3.727, 0.324], [7.652, 4.466, 2.387]], "Mg": [[5.477, 6.107, 0.206], [3.964, 0.751, 2.723], [2.632, 1.294, 8.467], [7.94, 8.864, 9.45], [9.012, 9.822, 4.064], [7.501, 2.521, 5.939], [6.569, 3.656, 10.013], [9.151, 1.458, 0.938], [3.764, 7.614, 7.933], [0.805, 3.034, 6.174]], "O": [[7.255, 9.021, 4.823], [4.885, 9.643, 3.965], [9.188, 5.327, 2.384], [4.079, 7.021, 4.445], [2.817, 6.094, 9.342], [4.344, 5.718, 6.934], [5.914, 0.157, 9.054], [1.739, 1.32, 6.705], [7.675, 8.568, 7.43], [5.989, 3.82, 6.071], [1.374, 6.137, 4.245], [1.884, 4.436, 7.04], [4.547, 9.967, 1.178], [7.238, 0.225, 2.715], [9.585, 6.632, 6.821], [8.121, 6.777, 9.018], [4.419, 2.207, 8.103], [5.16, 2.352, 3.108], [2.098, 3.009, 9.505], [1.805, 4.829, 1.729], [2.317, 9.343, 5.008], [0.796, 3.612, 4.263], [6.37, 0.957, 6.577], [0.178, 2.806, 1.763], [2.151, 7.186, 6.743], [7.031, 6.14, 6.59], [1.503, 7.748, 1.468], [7.495, 2.798, 1.472], [7.084, 2.407, 8.504], [7.224, 5.331, 0.848], [9.401, 2.998, 9.487], [9.996, 9.41, 6.004], [9.14, 2.321, 6.924], [2.613, 2.045, 2.64], [6.225, 7.728, 2.676], [7.42, 2.934, 4.06], [0.445, 1.077, 4.393], [10.058, 0.02, 1.888], [9.838, 8.158, 3.505], [4.639, 3.858, 0.47], [3.93, 4.335, 4.162], [4.098, 6.172, 1.725], [9.001, 7.902, 0.936], [5.134, 7.857, 9.526], [6.245, 5.087, 3.336], [3.299, 9.57, 8.868], [0.188, 5.397, 9.852], [5.846, 4.846, 8.612], [4.85, 8.68, 6.551], [8.801, 0.553, 9.202]], "Sc": [[1.112, 5.957, 8.048], [0.644, 7.628, 5.335], [3.628, 3.721, 2.179], [2.912, 5.528, 5.439], [3.624, 4.117, 8.77]], "Si": [[1.178, 0.266, 5.633], [6.362, 9.106, 3.447], [8.129, 6.997, 7.436], [8.739, 1.986, 8.455], [0.116, 8.48, 1.934], [5.835, 5.145, 7.037], [5.813, 1.429, 8.044], [4.632, 9.393, 9.79]]}}, "structure_relaxed_by_dft": {"cubic_cell_side_angstrom": 10.079, "positions_angstrom": {"Al": [[6.464, 9.264, 6.369], [3.916, 8.642, 5.068], [6.796, 1.906, 2.772], [2.489, 6.373, 1.028], [8.818, 6.182, 0.515], [5.113, 6.474, 3.14], [0.981, 2.204, 3.155], [0.663, 4.995, 3.16], [5.596, 3.714, 4.306], [0.724, 3.74, 0.337], [7.661, 4.509, 2.372]], "Mg": [[5.488, 6.124, 0.207], [3.942, 0.738, 2.686], [2.624, 1.287, 8.469], [7.955, 8.861, 9.42], [9.041, 9.791, 4.102], [7.464, 2.539, 5.986], [6.586, 3.664, 10.017], [9.195, 1.443, 0.918], [3.752, 7.608, 7.92], [0.792, 3.029, 6.146]], "O": [[7.251, 9.056, 4.804], [4.893, 9.663, 3.954], [9.198, 5.355, 2.388], [4.105, 7.033, 4.449], [2.821, 6.049, 9.355], [4.316, 5.725, 6.965], [5.91, 0.133, 9.059], [1.736, 1.335, 6.697], [7.668, 8.57, 7.41], [5.979, 3.851, 6.076], [1.394, 6.129, 4.26], [1.847, 4.45, 7.008], [4.572, 9.898, 1.191], [7.244, 0.23, 2.679], [9.567, 6.621, 6.817], [8.111, 6.806, 9.014], [4.412, 2.192, 8.12], [5.151, 2.359, 3.083], [2.102, 3.011, 9.519], [1.82, 4.821, 1.736], [2.319, 9.356, 4.994], [0.793, 3.608, 4.241], [6.362, 0.957, 6.596], [0.162, 2.816, 1.764], [2.129, 7.183, 6.742], [6.997, 6.168, 6.599], [1.51, 7.74, 1.459], [7.496, 2.834, 1.499], [7.069, 2.405, 8.52], [7.235, 5.351, 0.84], [9.419, 2.963, 9.487], [10.02, 9.401, 6.011], [9.122, 2.33, 6.925], [2.597, 2.035, 2.611], [6.242, 7.741, 2.67], [7.387, 2.879, 4.112], [0.433, 1.083, 4.394], [0.027, 0.026, 1.876], [9.871, 8.157, 3.499], [4.652, 3.84, 0.492], [3.924, 4.324, 4.175], [4.121, 6.167, 1.727], [9.012, 7.927, 0.932], [5.114, 7.838, 9.494], [6.25, 5.074, 3.333], [3.292, 9.562, 8.884], [0.169, 5.391, 9.844], [5.856, 4.845, 8.623], [4.837, 8.68, 6.545], [8.801, 0.544, 9.193]], "Sc": [[1.128, 5.945, 8.043], [0.641, 7.602, 5.347], [3.615, 3.712, 2.196], [2.914, 5.519, 5.445], [3.645, 4.098, 8.83]], "Si": [[1.182, 0.274, 5.626], [6.358, 9.128, 3.422], [8.117, 7.002, 7.427], [8.727, 1.981, 8.456], [0.138, 8.487, 1.928], [5.813, 5.163, 7.049], [5.805, 1.415, 8.07], [4.624, 9.364, 9.791]]}}, "run_times": ["a learned potential's quench at 7 K/ps in LAMMPS, 4 melts to a run, 4 runs (400 to 403 atoms): 5,198 to 5,277 s each on 4 vCPUs (AMD EPYC).", "a learned potential's quench of 6 small cells in LAMMPS (79 atoms): 226 s on 4 vCPUs (AMD EPYC).", "r²SCAN relaxation, 6 runs (79 to 84 atoms): 14 to 38 s each on 16 vCPUs (AMD EPYC).", "r²SCAN single point, 6 runs (79 to 84 atoms): 8 to 24 s each on 16 vCPUs (AMD EPYC, Intel Xeon).", "HSE06 single point, 6 runs (79 to 84 atoms): 30 to 86 s each on 16 vCPUs (AMD EPYC, Intel Xeon)."]}